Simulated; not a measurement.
{"material": "amorphous Si₅₂La₄₃Ti₅ oxynitride with 38% N", "family": "silicate, aluminate and oxynitride glasses", "design": {"Al": 0, "Mg": 0, "Sr": 0, "La": 43, "Y": 0, "Sc": 0, "Ta": 0, "Ti": 5, "nitrogen": 38}, "nominal_atomic_percent": {"Si": 20.8, "La": 17.2, "Ti": 2.0, "O": 37.2, "N": 22.8}, "method": "One small cell of this glass, which a learned potential quenched from the melt. r²SCAN in the DFT code relaxed the atoms without spin, in a cell whose volume the potential had set, and HSE06 was run on the result. A gap lies between a cell's highest filled and lowest empty levels at Γ, so tail and defect states count. The formation energy is from the elements' crystals and O₂ and N₂ molecules, with no correction. The quench is many orders of magnitude faster than any real melt's, and the glass has no hydrogen or pores, so a deposited film may be denser or lighter. This composition may crystallise, unmix or lose nitrogen when it is really melted.", "check_against_measurements": "None of these values has been checked against measurements.", "atoms_in_the_cell": {"La": 14, "N": 18, "O": 30, "Si": 17, "Ti": 1}, "shows_crystalline_order": false, "formation_energy_ev_per_atom": -2.561, "r2scan_gap_ev": 2.626, "hse06_gap_ev": 3.804, "relaxation": {"converged": true, "steps": 14, "energy_change_ev": -0.183, "largest_force_left_ev_per_angstrom": 0.022}, "structure_from_the_learned_potential": {"cubic_cell_side_angstrom": 10.459, "positions_angstrom": {"La": [[7.868, 6.367, 0.726], [4.109, 2.123, 8.646], [6.646, 0.775, 5.914], [9.971, 4.79, 8.371], [3.781, 8.579, 7.918], [7.61, 8.209, 7.37], [1.182, 7.092, 5.728], [8.978, 9.171, 3.851], [4.704, 8.005, 4.118], [10.312, 0.784, 7.858], [0.705, 2.681, 4.663], [5.717, 4.945, 6.557], [1.61, 2.834, 0.623], [1.464, 6.977, 1.191]], "N": [[6.044, 8.159, 9.747], [7.258, 0.122, 0.344], [4.488, 0.03, 9.927], [3.264, 3.314, 2.898], [3.492, 6.867, 9.991], [3.519, 5.203, 5.268], [4.273, 8.695, 1.631], [1.179, 5.144, 3.788], [2.574, 0.653, 1.828], [2.969, 2.727, 6.3], [10.004, 0.362, 1.246], [5.06, 1.148, 1.944], [6.407, 4.401, 2.506], [6.985, 3.052, 5.019], [8.97, 4.204, 4.035], [7.807, 2.079, 2.297], [3.709, 4.758, 8.002], [9.305, 9.308, 9.274]], "O": [[1.232, 4.885, 6.752], [5.566, 6.382, 1.178], [1.651, 4.922, 9.924], [4.057, 0.372, 6.884], [0.061, 2.765, 2.251], [9.773, 7.201, 7.476], [6.591, 9.29, 4.536], [9.645, 0.988, 3.873], [8.67, 10.007, 6.265], [3.705, 0.936, 4.37], [9.532, 2.822, 6.372], [0.875, 9.027, 2.957], [3.091, 8.302, 5.632], [1.334, 8.558, 8.081], [1.666, 1.918, 9.059], [9.684, 6.898, 4.319], [1.441, 9.093, 0.414], [6.442, 10.225, 8.1], [8.877, 2.537, 9.066], [1.438, 0.643, 5.921], [8.162, 5.038, 6.632], [6.397, 2.589, 10.438], [5.642, 7.263, 6.584], [8.633, 8.517, 1.462], [3.983, 4.116, 0.115], [7.668, 4.76, 9.454], [6.371, 2.903, 7.912], [9.781, 5.756, 1.912], [3.554, 5.908, 2.688], [10.272, 6.836, 9.881]], "Si": [[7.461, 3.437, 3.382], [3.242, 5.253, 9.546], [4.081, 10.306, 1.125], [7.369, 3.149, 9.212], [8.423, 3.784, 5.633], [4.798, 7.611, 0.383], [3.687, 1.646, 2.879], [2.848, 4.825, 3.745], [2.998, 1.112, 5.884], [10.397, 8.066, 8.795], [9.997, 5.488, 3.495], [1.134, 10.029, 1.689], [6.608, 1.485, 1.203], [6.101, 9.875, 9.682], [8.817, 9.77, 0.4], [2.793, 4.36, 6.604], [9.437, 1.561, 2.354]], "Ti": [[4.825, 4.723, 1.782]]}}, "structure_relaxed_by_dft": {"cubic_cell_side_angstrom": 10.459, "positions_angstrom": {"La": [[7.899, 6.495, 0.651], [4.093, 2.154, 8.66], [6.605, 0.707, 5.913], [9.972, 4.785, 8.38], [3.783, 8.547, 7.916], [7.607, 8.163, 7.309], [1.187, 7.07, 5.734], [8.987, 9.166, 3.85], [4.714, 7.944, 4.155], [10.322, 0.799, 7.881], [0.724, 2.684, 4.648], [5.701, 4.886, 6.484], [1.606, 2.869, 0.633], [1.485, 7.007, 1.216]], "N": [[6.051, 8.15, 9.76], [7.26, 0.159, 0.301], [4.498, 0.017, 9.91], [3.226, 3.318, 2.9], [3.494, 6.874, 10.017], [3.443, 5.233, 5.254], [4.31, 8.695, 1.638], [1.159, 5.21, 3.732], [2.59, 0.65, 1.787], [3.09, 2.736, 6.367], [10.022, 0.39, 1.219], [5.066, 1.153, 1.931], [6.288, 4.351, 2.718], [7.03, 2.964, 5.074], [8.966, 4.19, 4.052], [7.819, 2.065, 2.32], [3.682, 4.81, 7.991], [9.322, 9.318, 9.256]], "O": [[1.203, 4.818, 6.731], [5.589, 6.332, 1.16], [1.627, 4.94, 9.9], [4.1, 0.351, 6.856], [0.064, 2.785, 2.28], [9.758, 7.163, 7.511], [6.604, 9.26, 4.534], [9.701, 0.983, 3.864], [8.685, 9.983, 6.235], [3.688, 0.961, 4.351], [9.587, 2.819, 6.392], [0.886, 9.008, 2.886], [3.085, 8.288, 5.649], [1.335, 8.494, 8.067], [1.621, 1.894, 9.073], [9.631, 6.893, 4.345], [1.453, 9.111, 0.359], [6.463, 10.162, 8.085], [8.848, 2.558, 9.079], [1.476, 0.697, 5.937], [8.153, 5.008, 6.635], [6.419, 2.681, 0.052], [5.646, 7.205, 6.511], [8.595, 8.591, 1.456], [3.941, 4.107, 0.101], [7.682, 4.806, 9.454], [6.348, 2.945, 7.968], [9.699, 5.784, 1.915], [3.561, 5.905, 2.678], [10.261, 6.856, 9.921]], "Si": [[7.461, 3.388, 3.441], [3.224, 5.272, 9.545], [4.086, 10.299, 1.111], [7.36, 3.203, 9.24], [8.445, 3.748, 5.665], [4.813, 7.596, 0.401], [3.683, 1.664, 2.855], [2.82, 4.841, 3.72], [3.045, 1.129, 5.888], [10.395, 8.052, 8.806], [9.96, 5.507, 3.482], [1.142, 10.031, 1.638], [6.622, 1.497, 1.202], [6.103, 9.866, 9.667], [8.828, 9.814, 0.375], [2.79, 4.374, 6.604], [9.463, 1.564, 2.355]], "Ti": [[4.824, 4.707, 1.786]]}}, "run_times": ["a learned potential's quench at 7 K/ps in LAMMPS, 4 melts to a run, 4 runs (400 atoms): 3,237 to 3,742 s each on 4 vCPUs (AMD EPYC).", "a learned potential's quench of 6 small cells in LAMMPS (80 atoms): 236 s on 4 vCPUs (AMD EPYC).", "r²SCAN relaxation, 6 runs (80 atoms): 50 to 108 s each on 16 vCPUs (AMD EPYC, Intel Xeon).", "r²SCAN single point, 6 runs (80 atoms): 6 to 16 s each on 16 vCPUs (AMD EPYC, Intel Xeon).", "HSE06 single point, 6 runs (80 atoms): 25 to 45 s each on 16 vCPUs (Intel Xeon)."]}